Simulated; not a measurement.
{"material": "Ia-3 In₂O₃(100) on Pm-3m RbCaF₃(100)", "family": "junctions of semiconductors and insulators", "design": {"substrate": "RbCaF3", "film": "In2O3", "fit": 1}, "method": "One abrupt interface between two stoichiometric slabs in vacuum, at 0 K, with the film strained to the substrate. Indices are on the axes of each space group's standard setting. Each crystal was relaxed beforehand in r²SCAN+rVV10 in VASP. The learned potential PET-MAD ranked its faces and endings, and with D3 chose the arrangement, and but for magnetic metals and some other magnets set the film's thinning and inner displacements and each slab's far face, which DFT holds as they are. r²SCAN+rVV10 in our DFT code (PAW, 480 eV, dipole correction) relaxed up to 6 Å on each side of the interface, and the same atoms of each slab alone, for up to three pairs of endings. The values are those of the pair with the highest work of separation less the cost of its two cuts, which is the potential's less what the bare slabs gain in DFT. Band edges are those of the unstrained bulk crystals in HSE06, plus any spin–orbit shift from r²SCAN in VASP, lined up by the atoms' potentials in each slab's middle, and followed to the interface along any field there.", "check_against_measurements": {"summary": "The valence offsets were compared with published measurements on 103 pairs, whatever face was measured, and the conduction offsets on 40, many of them derived from measured gaps. They were 0.91 and 0.93 eV off (root mean square). Half of the valence offsets were within 0.38 eV, but 19 missed by over 1 eV, and the worst by 3.9 eV. Sorted afterwards, those with a face that is said to be made neutral by a partly filled plane, or with a warning of a field, did no better than predicting no change, and those with a gap of over 6 eV were about 1.2 eV off. The work and the dipole are unchecked. About a fifth of the library was added after this comparison: most of its magnets, ordered alloys and semimetals, every crystal of over 24 atoms, and those with Pr, Nd or a noble gas.", "properties": {"valence offset": {"bar": "missed, with a mean error in a change of 0.92 eV, against a bar of 0.35 and 1.76 for predicting no change", "least_change_taken_as_resolved": "0.95 eV"}, "conduction offset": {"bar": "missed, with a mean error in a change of 0.70 eV, against a bar of 0.35 and 1.42 for predicting no change", "least_change_taken_as_resolved": "0.95 eV"}}}, "warnings": ["Only those faces of In₂O₃ that have small cells were tried, so it may have one of lower energy.", "Nothing tests how far the two crystals would react in time, or whether this interface could be grown. Other faces, endings or oxygen contents can give very different values."], "caution": "Some of these results are doubtful; see the notes after them.", "substrate": {"formula": "RbCaF3", "space_group": "Pm-3m", "lattice_lengths_A": [4.438, 4.438, 4.438], "face": "(100)", "cells_in_the_ending": 1, "outer_planes_before_relaxing": "CaF₂, RbF at 2.2 Å", "on_the_relaxed_bare_face": "each element's outermost atom lies at a depth of 0.0 Å for F, 0.0 Å for Ca and 2.1 Å for Rb", "hse06_gap_eV": 8.72, "r2scan_rvv10_gap_without_spin_orbit_coupling_eV": 7.38, "spin_orbit_coupling_included": true, "bare_ionisation_energy_eV": 8.12, "bare_electron_affinity_eV": -0.59}, "film": {"formula": "In2O3", "space_group": "Ia-3", "lattice_lengths_A": [10.15, 10.15, 10.15], "face": "(100)", "cells_in_the_ending": 1, "outer_planes_before_relaxing": "O, In₂ at 1.2 Å, In₂ at 1.5 Å, O₇ at 2.4 Å (the cut goes through a plane of O₈, and leaves it partly filled, with O)", "on_the_relaxed_bare_face": "each element's outermost atom lies at a depth of 0.0 Å for O and 1.2 Å for In", "note": "The lattice lengths are the unstrained crystal's, and the bare levels the strained film's.", "hse06_gap_eV": 2.6, "r2scan_rvv10_gap_without_spin_orbit_coupling_eV": 1.61, "spin_orbit_coupling_included": true, "bare_ionisation_energy_eV": 8.16, "bare_electron_affinity_eV": 5.56}, "fit": "1 cell of In₂O₃(100) on 5 of RbCaF₃(100), with [010] along [012], in 98.5 Å² and 285 atoms; the film is strained by −2.2% and −2.2% in the plane and +2.3% along its normal", "values": {"valence_offset_eV": 2.41, "conduction_offset_eV": -3.7, "work_of_separation_J_per_m2": 0.82, "shortest_distance_across_A": 2.13, "interface_dipole_eV": 2.45, "alignment": "straddling (type I), with the lower conduction edge in In₂O₃ and the higher valence edge in In₂O₃"}, "standard_errors": {"work_of_separation_J_per_m2": 0.01, "valence_offset_eV": 0.58, "conduction_offset_eV": 0.58, "interface_dipole_eV": 0.66, "shortest_distance_across_A": 0.05}, "definitions": {"valence_offset_eV": "The film's valence edge less the substrate's.", "conduction_offset_eV": "The film's conduction edge less the substrate's.", "work_of_separation_J_per_m2": "The energy to part the interface into two relaxed slabs, with the film still strained.", "shortest_distance_across_A": "The shortest distance between an atom of the substrate and one of the film.", "interface_dipole_eV": "How far joining raises the film's levels against the substrate's, from where a common vacuum level puts them.", "standard_errors": "Rough allowances for tied endings, a field in a slab, charge in r²SCAN's bands or a semimetal's gap on the k-mesh. They aren't statistical, and leave out the method's own error."}, "search": ["the learned potential PET-MAD, with D3's dispersion, relaxed 64 placings of 4 pairs of endings, and has a work of separation of 1.10 J/m² for this one", "RbCaF₃ ends, before relaxing and in one cell of its face, in CaF₂, RbF at 2.2 Å", "In₂O₃ ends, before relaxing and in one cell of its face, in O, In₂ at 1.2 Å, In₂ at 1.5 Å, O₇ at 2.4 Å (the cut goes through a plane of O₈, and leaves it partly filled, with O)"], "other_endings": ["in the same DFT with RbCaF₃ ending in RbF, CaF₂ at 2.2 Å, which ranks 0.01 J/m² behind: valence offset +2.72 eV, conduction offset −3.39 eV, dipole +2.37 eV and work of separation 0.81 J/m², with a bare ionisation energy of 8.52 eV for RbCaF₃ and In–F nearest across (its joined cell's furthest atom, of F, moved 1.40 Å; less sure, for states deep in a bare slab's gap, a rearranged joined cell and a rearranged bare slab)", "in the same DFT with RbCaF₃ ending in RbF, CaF₂ at 2.2 Å and In₂O₃ ending in O₂, In₂ at 1.2 Å, In₂ at 1.5 Å, O₆ at 2.3 Å (the cut goes through a plane of O₈, and leaves it partly filled, with O₂), which ranks 0.05 J/m² behind: valence offset +1.24 eV, conduction offset −4.87 eV, dipole +1.12 eV and work of separation 0.84 J/m², with a bare ionisation energy of 8.52 eV for RbCaF₃, a bare ionisation energy of 8.40 eV for In₂O₃ and In–F nearest across (its joined cell's furthest atom, of F, moved 1.44 Å; less sure, for a rearranged joined cell)", "another pair of endings ties with the first, in this ranking or in the potential's alone, so its values could have come first"], "bonding": "shortest distance across 2.13 Å (In–F, the film's atom first); contacts within 1.17 times their covalent radii and 0.7 Å of both atoms' shortest: In–F 6.1 per nm² at 2.13–2.24 Å, O–Ca 7.1 per nm² at 2.21–2.82 Å, In–Ca 1.0 per nm² at 2.87 Å, O–Rb 1.0 per nm² at 3.02 Å", "structure": {"cell_A": [[4.438, 8.875, 0.0], [-8.875, 4.438, 0.0], [0.0, 0.0, 57.6]], "symbols": "Rb F Ca F F Rb F Ca F F Rb F Ca F F Rb F Ca F F Rb F Ca F F Rb F Ca F F Rb F Ca F F Rb F Ca F F Rb F Ca F F Rb F Ca F F Rb F Ca F F Rb F Ca F F Rb F Ca F F Rb F Ca F F Rb F Ca F F Rb F Ca F F Rb F Ca F F Rb F Ca F F Rb F Ca F F Rb F Ca F F Rb F Ca F F Rb F Ca F F Rb F Ca F F Rb F Ca F F Rb F Ca F F O In In In In O O O O O O O O O O O In In In In In In In In O O O O O O O O O O O O In In In In In In In In O O O O O O O O O O O O In In In In In In In In O O O O O O O O O O O O In In In In In In In In O O O O O O O O O O O O In In In In In In In In O O O O O O O O O O O O In In In In In In In In O O O O O O O O O O O O In In In In In In In In O O O O O O O O O O O In In In In O", "substrate_atoms": 125, "positions_from_the_learned_potential_A": [[-4.44, 4.44, 7.44], [-2.22, 6.66, 7.22], [-2.22, 6.65, 9.42], [-4.44, 6.65, 9.46], [-2.22, 4.44, 9.46], [-4.44, 4.43, 11.69], [-2.22, 6.66, 11.66], [-2.22, 6.66, 13.87], [-4.44, 6.66, 13.87], [-2.22, 4.44, 13.87], [-4.44, 4.44, 16.09], [-2.22, 6.66, 16.09], [-2.22, 6.66, 18.31], [-4.44, 6.66, 18.31], [-2.22, 4.44, 18.31], [-4.44, 4.44, 20.53], [-2.22, 6.66, 20.53], [-2.22, 6.66, 22.75], [-4.44, 6.66, 22.75], [-2.22, 4.44, 22.75], [-4.5, 4.58, 24.73], [-2.48, 6.67, 25.04], [-2.27, 6.1, 27.34], [-4.04, 7.57, 27.44], [-2.56, 4.13, 26.55], [-4.44, 8.87, 7.44], [-2.22, 11.1, 7.22], [-2.22, 11.09, 9.42], [-4.44, 11.09, 9.46], [-2.22, 8.88, 9.46], [-4.44, 8.87, 11.69], [-2.22, 11.1, 11.66], [-2.22, 11.09, 13.87], [-4.44, 11.09, 13.87], [-2.22, 8.88, 13.87], [-4.44, 8.88, 16.09], [-2.22, 11.09, 16.09], [-2.22, 11.09, 18.31], [-4.44, 11.09, 18.31], [-2.22, 8.88, 18.31], [-4.44, 8.88, 20.53], [-2.22, 11.09, 20.53], [-2.22, 11.09, 22.75], [-4.44, 11.09, 22.75], [-2.22, 8.88, 22.75], [-4.5, 9.04, 25.03], [-2.05, 11.26, 25.0], [-1.88, 11.52, 27.17], [-4.14, 11.29, 26.91], [-1.66, 9.19, 27.45], [4.44, 8.87, 7.44], [-6.66, 6.66, 7.22], [-6.66, 6.65, 9.42], [-0.0, 2.21, 9.46], [-6.66, 4.44, 9.46], [4.43, 8.87, 11.69], [-6.66, 6.66, 11.66], [-6.66, 6.66, 13.87], [-0.0, 2.22, 13.87], [-6.66, 4.44, 13.87], [0.0, 0.0, 16.09], [-6.66, 6.66, 16.09], [-6.66, 6.66, 18.31], [-0.0, 2.22, 18.31], [-6.66, 4.44, 18.31], [0.0, 0.0, 20.53], [-6.66, 6.66, 20.53], [-6.66, 6.66, 22.75], [-0.0, 2.22, 22.75], [-6.66, 4.44, 22.75], [-4.44, 13.13, 24.79], [-6.68, 6.73, 25.08], [-6.69, 6.91, 27.39], [-0.08, 3.34, 27.39], [-5.99, 4.78, 27.24], [-0.0, 4.44, 7.44], [2.22, 6.66, 7.22], [2.21, 6.65, 9.42], [-0.0, 6.65, 9.46], [2.21, 4.44, 9.46], [-0.01, 4.43, 11.69], [2.22, 6.66, 11.66], [2.22, 6.66, 13.87], [0.0, 6.66, 13.87], [2.22, 4.44, 13.87], [-0.0, 4.44, 16.09], [2.22, 6.66, 16.09], [2.22, 6.66, 18.31], [0.0, 6.66, 18.31], [2.22, 4.44, 18.31], [-0.0, 4.44, 20.53], [2.22, 6.66, 20.53], [2.22, 6.66, 22.75], [0.0, 6.66, 22.75], [2.22, 4.44, 22.75], [0.21, 4.57, 24.88], [2.21, 6.74, 24.96], [1.58, 6.37, 27.97], [-0.25, 6.5, 26.78], [-6.41, 9.04, 27.06], [-0.0, 8.87, 7.44], [-2.22, 2.22, 7.22], [-2.22, 2.22, 9.42], [-0.0, 11.09, 9.46], [2.21, 8.88, 9.46], [-0.01, 8.87, 11.69], [-2.22, 2.22, 11.66], [-2.22, 2.22, 13.87], [-0.0, 11.09, 13.87], [2.22, 8.88, 13.87], [-0.0, 8.88, 16.09], [-2.22, 2.22, 16.09], [-2.22, 2.22, 18.31], [-0.0, 11.09, 18.31], [2.22, 8.88, 18.31], [-0.0, 8.88, 20.53], [-2.22, 2.22, 20.53], [-2.22, 2.22, 22.75], [-0.0, 11.09, 22.75], [2.22, 8.88, 22.75], [0.01, 8.64, 24.94], [-2.05, 1.68, 24.85], [-1.96, 2.04, 26.87], [0.23, 10.9, 26.98], [1.4, 8.66, 27.52], [-5.61, 5.9, 50.38], [-1.39, 5.07, 48.97], [-5.87, 7.5, 49.2], [1.67, 6.63, 48.66], [-5.32, 4.5, 48.91], [1.57, 4.56, 48.88], [-7.17, 3.75, 48.1], [-3.25, 5.35, 48.31], [1.2, 8.57, 48.2], [-1.05, 3.34, 47.96], [-4.4, 8.38, 48.06], [-1.85, 9.23, 47.96], [-4.49, 2.93, 47.84], [3.38, 6.98, 47.61], [-5.79, 6.14, 47.52], [-0.19, 6.17, 47.7], [-3.88, 6.72, 46.73], [-1.85, 11.03, 46.94], [2.62, 8.72, 46.64], [0.45, 4.27, 46.7], [-0.53, 8.17, 46.84], [-7.32, 5.12, 46.56], [-5.09, 9.66, 46.6], [-2.86, 3.48, 46.7], [-3.54, 10.54, 45.62], [-2.45, 1.68, 45.71], [-2.04, 7.14, 45.7], [1.15, 2.54, 45.67], [1.14, 7.92, 45.34], [1.95, 5.16, 45.46], [-3.74, 4.96, 45.39], [-6.35, 3.78, 45.28], [-1.14, 4.09, 45.28], [-0.97, 9.71, 45.31], [-4.63, 8.04, 45.19], [-0.18, 0.19, 45.36], [-0.66, 2.16, 44.45], [-2.74, 8.84, 44.45], [-3.63, 11.99, 44.1], [-6.44, 7.84, 44.11], [-2.03, 5.64, 44.14], [0.74, 9.75, 44.11], [-5.03, 4.36, 43.78], [1.58, 6.57, 43.79], [-4.59, 2.39, 42.97], [-0.26, 5.77, 42.97], [3.46, 7.39, 42.97], [-5.52, 6.34, 42.97], [-2.47, 7.42, 42.9], [-3.2, 10.18, 42.9], [-1.94, 1.6, 42.9], [0.7, 2.68, 42.9], [2.34, 4.9, 42.55], [-3.27, 4.78, 42.55], [0.86, 8.26, 42.55], [-6.85, 3.95, 42.55], [2.71, 8.8, 41.53], [0.49, 4.36, 41.53], [-3.95, 6.58, 41.53], [-1.73, 11.02, 41.53], [-7.12, 5.78, 41.53], [-0.77, 7.38, 41.53], [-2.99, 2.95, 41.53], [-4.9, 10.22, 41.53], [-1.36, 3.83, 40.51], [-4.63, 8.39, 40.52], [0.12, 0.46, 40.52], [-1.05, 9.21, 40.52], [-5.42, 5.74, 40.17], [-4.69, 2.98, 40.17], [2.92, 7.12, 40.17], [0.28, 6.04, 40.17], [-3.3, 10.78, 40.09], [1.24, 2.96, 40.09], [-2.48, 1.33, 40.09], [-2.37, 6.83, 40.09], [-2.84, 8.8, 39.28], [-0.62, 2.15, 39.28], [-1.43, 5.33, 38.94], [0.19, 10.06, 38.94], [-4.25, 12.28, 38.94], [-5.87, 7.54, 38.94], [1.6, 6.58, 38.6], [-5.06, 4.36, 38.6], [2.06, 4.61, 37.78], [-6.91, 3.55, 37.78], [-3.2, 5.18, 37.78], [1.14, 8.56, 37.78], [-0.25, 0.76, 37.71], [-0.98, 3.53, 37.71], [-4.16, 8.26, 37.71], [-1.52, 9.34, 37.71], [-4.31, 2.68, 37.36], [3.39, 7.0, 37.36], [-5.8, 6.05, 37.36], [-0.19, 6.17, 37.36], [-3.95, 6.58, 36.34], [-1.73, 11.02, 36.34], [2.71, 8.8, 36.34], [0.49, 4.36, 36.34], [-0.47, 8.0, 36.34], [-7.43, 5.17, 36.34], [-5.21, 9.6, 36.34], [-2.69, 3.56, 36.34], [-3.58, 10.48, 35.32], [-2.41, 1.73, 35.32], [-2.1, 7.12, 35.32], [1.17, 2.56, 35.32], [1.24, 7.96, 34.98], [1.97, 5.2, 34.98], [-3.73, 4.9, 34.98], [-6.38, 3.82, 34.97], [-1.08, 4.12, 34.9], [-0.98, 9.61, 34.9], [-4.7, 7.99, 34.9], [-0.16, 0.17, 34.9], [-0.64, 2.15, 34.09], [-2.82, 8.81, 34.08], [-3.65, 11.98, 33.76], [-6.47, 7.85, 33.78], [-2.01, 5.62, 33.75], [0.78, 9.75, 33.73], [-5.01, 4.31, 33.42], [1.52, 6.56, 33.42], [-4.58, 2.38, 32.58], [-0.26, 5.69, 32.59], [3.42, 7.36, 32.66], [-5.48, 6.33, 32.55], [-2.39, 7.43, 32.54], [-3.19, 10.21, 32.47], [-1.97, 1.58, 32.52], [0.7, 2.73, 32.58], [2.34, 4.89, 32.23], [-3.28, 4.8, 32.14], [0.78, 8.23, 32.15], [-6.78, 3.93, 32.2], [2.63, 8.73, 31.23], [0.61, 4.39, 31.05], [-3.87, 6.69, 31.23], [-1.71, 11.02, 31.12], [-7.16, 5.79, 31.36], [-0.78, 7.17, 31.03], [-2.97, 2.98, 31.1], [-4.96, 10.22, 31.22], [-1.22, 3.7, 30.24], [-4.63, 8.42, 30.28], [0.12, 0.38, 30.44], [-1.19, 9.07, 30.16], [-4.68, 2.84, 29.75], [2.97, 7.06, 29.79], [0.44, 6.05, 29.81], [-3.06, 10.9, 29.37], [-7.28, 7.17, 29.77], [-2.39, 1.26, 29.68], [-2.5, 6.71, 29.63], [-3.06, 8.73, 29.01], [-0.37, 2.13, 29.26], [0.2, 9.82, 28.85], [-4.4, 12.4, 28.72], [-0.11, 0.81, 27.62]], "relaxed_positions_A": [[-4.44, 4.44, 7.44], [-2.22, 6.66, 7.22], [-2.22, 6.65, 9.42], [-4.44, 6.65, 9.46], [-2.22, 4.44, 9.46], [-4.44, 4.43, 11.69], [-2.22, 6.66, 11.66], [-2.22, 6.66, 13.87], [-4.44, 6.66, 13.87], [-2.22, 4.44, 13.87], [-4.44, 4.44, 16.09], [-2.22, 6.66, 16.09], [-2.22, 6.66, 18.31], [-4.44, 6.66, 18.31], [-2.22, 4.44, 18.31], [-4.44, 4.44, 20.53], [-2.22, 6.66, 20.53], [-2.22, 6.66, 22.75], [-4.44, 6.66, 22.75], [-2.22, 4.44, 22.75], [-4.5, 4.58, 24.71], [-2.47, 6.67, 25.04], [-2.28, 6.1, 27.31], [-4.03, 7.59, 27.43], [-2.55, 4.13, 26.52], [-4.44, 8.87, 7.44], [-2.22, 11.1, 7.22], [-2.22, 11.09, 9.42], [-4.44, 11.09, 9.46], [-2.22, 8.88, 9.46], [-4.44, 8.87, 11.69], [-2.22, 11.1, 11.66], [-2.22, 11.09, 13.87], [-4.44, 11.09, 13.87], [-2.22, 8.88, 13.87], [-4.44, 8.88, 16.09], [-2.22, 11.09, 16.09], [-2.22, 11.09, 18.31], [-4.44, 11.09, 18.31], [-2.22, 8.88, 18.31], [-4.44, 8.88, 20.53], [-2.22, 11.09, 20.53], [-2.22, 11.09, 22.75], [-4.44, 11.09, 22.75], [-2.22, 8.88, 22.75], [-4.51, 9.04, 25.02], [-2.06, 11.27, 24.99], [-1.89, 11.53, 27.14], [-4.14, 11.28, 26.91], [-1.65, 9.2, 27.45], [4.44, 8.87, 7.44], [-6.66, 6.66, 7.22], [-6.66, 6.65, 9.42], [-0.0, 2.21, 9.46], [-6.66, 4.44, 9.46], [4.43, 8.87, 11.69], [-6.66, 6.66, 11.66], [-6.66, 6.66, 13.87], [0.0, 2.22, 13.87], [-6.66, 4.44, 13.87], [0.0, 0.0, 16.09], [-6.66, 6.66, 16.09], [-6.66, 6.66, 18.31], [0.0, 2.22, 18.31], [-6.66, 4.44, 18.31], [0.0, 0.0, 20.53], [-6.66, 6.66, 20.53], [-6.66, 6.66, 22.75], [0.0, 2.22, 22.75], [-6.66, 4.44, 22.75], [-4.44, 13.13, 24.77], [-6.68, 6.73, 25.07], [-6.69, 6.9, 27.37], [-0.09, 3.35, 27.39], [-5.96, 4.79, 27.23], [-0.0, 4.44, 7.44], [2.22, 6.66, 7.22], [2.21, 6.65, 9.42], [-0.0, 6.65, 9.46], [2.21, 4.44, 9.46], [-0.01, 4.43, 11.69], [2.22, 6.66, 11.66], [2.22, 6.66, 13.87], [0.0, 6.66, 13.87], [2.22, 4.44, 13.87], [0.0, 4.44, 16.09], [2.22, 6.66, 16.09], [2.22, 6.66, 18.31], [0.0, 6.66, 18.31], [2.22, 4.44, 18.31], [0.0, 4.44, 20.53], [2.22, 6.66, 20.53], [2.22, 6.66, 22.75], [0.0, 6.66, 22.75], [2.22, 4.44, 22.75], [0.21, 4.57, 24.86], [2.2, 6.73, 24.96], [1.58, 6.37, 27.94], [-0.25, 6.5, 26.78], [-6.42, 9.03, 27.05], [-0.0, 8.87, 7.44], [-2.22, 2.22, 7.22], [-2.22, 2.22, 9.42], [-0.0, 11.09, 9.46], [2.21, 8.88, 9.46], [-0.01, 8.87, 11.69], [-2.22, 2.22, 11.66], [-2.22, 2.22, 13.87], [0.0, 11.09, 13.87], [2.22, 8.88, 13.87], [0.0, 8.88, 16.09], [-2.22, 2.22, 16.09], [-2.22, 2.22, 18.31], [0.0, 11.09, 18.31], [2.22, 8.88, 18.31], [0.0, 8.88, 20.53], [-2.22, 2.22, 20.53], [-2.22, 2.22, 22.75], [0.0, 11.09, 22.75], [2.22, 8.88, 22.75], [0.01, 8.64, 24.94], [-2.06, 1.67, 24.84], [-1.96, 2.05, 26.86], [0.23, 10.92, 26.98], [1.39, 8.66, 27.51], [-5.6, 5.9, 50.38], [-1.39, 5.07, 48.97], [-5.87, 7.5, 49.2], [1.68, 6.62, 48.66], [-5.32, 4.5, 48.91], [1.57, 4.56, 48.88], [-7.16, 3.75, 48.09], [-3.25, 5.35, 48.31], [1.2, 8.57, 48.2], [-1.05, 3.34, 47.95], [-4.4, 8.38, 48.05], [-1.85, 9.23, 47.96], [-4.49, 2.93, 47.84], [3.38, 6.98, 47.61], [-5.79, 6.14, 47.51], [-0.18, 6.16, 47.69], [-3.87, 6.72, 46.73], [-1.85, 11.03, 46.94], [2.62, 8.72, 46.64], [0.45, 4.27, 46.7], [-0.53, 8.17, 46.83], [-7.32, 5.12, 46.56], [-5.09, 9.66, 46.6], [-2.86, 3.48, 46.7], [-3.54, 10.54, 45.62], [-2.44, 1.68, 45.71], [-2.04, 7.13, 45.7], [1.15, 2.54, 45.67], [1.14, 7.92, 45.34], [1.95, 5.16, 45.46], [-3.73, 4.96, 45.39], [-6.35, 3.78, 45.28], [-1.13, 4.09, 45.28], [-0.96, 9.71, 45.31], [-4.63, 8.04, 45.18], [-0.18, 0.19, 45.36], [-0.65, 2.16, 44.45], [-2.74, 8.84, 44.45], [-3.63, 11.99, 44.09], [-6.44, 7.84, 44.11], [-2.03, 5.64, 44.14], [0.75, 9.75, 44.11], [-5.03, 4.36, 43.78], [1.59, 6.56, 43.79], [-4.59, 2.39, 42.97], [-0.25, 5.77, 42.97], [3.46, 7.39, 42.97], [-5.52, 6.34, 42.97], [-2.47, 7.42, 42.9], [-3.2, 10.18, 42.9], [-1.94, 1.6, 42.9], [0.7, 2.68, 42.9], [2.34, 4.9, 42.55], [-3.26, 4.78, 42.55], [0.86, 8.26, 42.55], [-6.84, 3.95, 42.55], [2.71, 8.8, 41.53], [0.49, 4.36, 41.53], [-3.94, 6.58, 41.53], [-1.73, 11.02, 41.53], [-7.12, 5.78, 41.53], [-0.77, 7.38, 41.53], [-2.99, 2.95, 41.53], [-4.9, 10.22, 41.53], [-1.36, 3.83, 40.51], [-4.63, 8.39, 40.51], [0.13, 0.46, 40.51], [-1.04, 9.21, 40.51], [-5.42, 5.74, 40.16], [-4.69, 2.98, 40.16], [2.92, 7.12, 40.16], [0.28, 6.04, 40.16], [-3.3, 10.77, 40.09], [1.24, 2.96, 40.09], [-2.47, 1.33, 40.09], [-2.37, 6.83, 40.09], [-2.83, 8.8, 39.28], [-0.62, 2.14, 39.27], [-1.43, 5.33, 38.93], [0.19, 10.06, 38.94], [-4.24, 12.28, 38.94], [-5.86, 7.54, 38.94], [1.6, 6.58, 38.59], [-5.05, 4.36, 38.6], [2.07, 4.61, 37.78], [-6.91, 3.55, 37.78], [-3.2, 5.17, 37.78], [1.14, 8.56, 37.78], [-0.25, 0.76, 37.71], [-0.98, 3.52, 37.71], [-4.16, 8.26, 37.71], [-1.51, 9.34, 37.71], [-4.31, 2.68, 37.36], [3.39, 7.0, 37.36], [-5.79, 6.05, 37.36], [-0.19, 6.17, 37.36], [-3.94, 6.58, 36.34], [-1.73, 11.02, 36.34], [2.71, 8.8, 36.34], [0.49, 4.36, 36.34], [-0.46, 8.0, 36.34], [-7.42, 5.17, 36.34], [-5.2, 9.6, 36.34], [-2.68, 3.56, 36.34], [-3.58, 10.48, 35.32], [-2.41, 1.73, 35.32], [-2.09, 7.12, 35.32], [1.18, 2.56, 35.32], [1.24, 7.96, 34.97], [1.97, 5.2, 34.97], [-3.73, 4.9, 34.97], [-6.37, 3.82, 34.97], [-1.08, 4.12, 34.9], [-0.98, 9.61, 34.9], [-4.69, 7.99, 34.9], [-0.15, 0.17, 34.9], [-0.64, 2.15, 34.08], [-2.82, 8.81, 34.07], [-3.65, 11.98, 33.75], [-6.46, 7.85, 33.77], [-2.0, 5.61, 33.74], [0.78, 9.74, 33.73], [-5.01, 4.32, 33.41], [1.53, 6.56, 33.41], [-4.57, 2.38, 32.58], [-0.26, 5.69, 32.59], [3.42, 7.37, 32.66], [-5.48, 6.33, 32.55], [-2.4, 7.43, 32.54], [-3.19, 10.21, 32.47], [-1.96, 1.58, 32.52], [0.71, 2.73, 32.58], [2.35, 4.89, 32.23], [-3.28, 4.8, 32.14], [0.78, 8.23, 32.16], [-6.78, 3.94, 32.2], [2.63, 8.73, 31.21], [0.62, 4.39, 31.04], [-3.87, 6.68, 31.22], [-1.71, 11.03, 31.11], [-7.16, 5.79, 31.35], [-0.78, 7.17, 31.03], [-2.97, 2.97, 31.1], [-4.96, 10.23, 31.2], [-1.21, 3.69, 30.26], [-4.62, 8.42, 30.29], [0.12, 0.39, 30.44], [-1.19, 9.08, 30.17], [-4.67, 2.85, 29.75], [2.97, 7.07, 29.78], [0.45, 6.05, 29.81], [-3.07, 10.9, 29.39], [-7.28, 7.17, 29.77], [-2.39, 1.26, 29.68], [-2.5, 6.71, 29.62], [-3.05, 8.73, 29.01], [-0.37, 2.13, 29.24], [0.19, 9.83, 28.84], [-4.39, 12.41, 28.72], [-0.09, 0.81, 27.62]], "largest_force_eV_per_A": 0.053}, "notes_on_the_results": {"known_limit": "No atom of In₂O₃ moved so far in the joined cell, so that slab may have rearranged differently there, or not at all.", "warnings": ["Alone, the slab of In₂O₃ has states deep in its gap, as a face that isn't fully reconstructed does. Its bare levels, the dipole and the work may therefore be far from a real surface's, and so may the line-up where the crystals hardly bond.", "The crystals have begun to react or mix, and the values include that. These atoms have lost at least half of their shortest bonds to their own crystal, and are bonded to the other: 2 F of RbCaF₃ (from Ca to In).", "Alone, the slab of In₂O₃ has rearranged, moving an atom of O by 2.9 Å, much as in the joined cell. Its bare levels are that slab's, and the work is measured against it."]}, "run_times": ["structure search with the learned potential PET-MAD and D3 (285 atoms): 2,219 s on 16 vCPUs (AMD EPYC).", "r²SCAN+rVV10 potentials and edges of a bulk crystal in our DFT code, 2 runs (5 to 40 atoms): 3 to 42 s each on 16 vCPUs (AMD EPYC, Intel Xeon).", "HSE06 band edges of a bulk crystal in our DFT code (5 atoms): 7 s on 16 vCPUs (Intel Xeon).", "HSE06 band edges of a bulk crystal in our DFT code (40 atoms): 15 s on 60 vCPUs (AMD EPYC).", "r²SCAN+rVV10 relaxation of a slab in our DFT code, 7 runs (125 to 285 atoms): 139 to 2,124 s each on 16 vCPUs (AMD EPYC, Intel Xeon).", "r²SCAN+rVV10 single point of a slab in our DFT code, 7 runs (125 to 285 atoms): 55 to 560 s each on 16 vCPUs (AMD EPYC, Intel Xeon)."]}